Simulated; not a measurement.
{"material": "amorphous Si₈₇La₁₃ oxide", "family": "silicate, aluminate and oxynitride glasses", "design": {"Al": 0, "Mg": 0, "Sr": 0, "La": 13, "Y": 0, "Sc": 0, "Ta": 0, "Ti": 0, "nitrogen": 0}, "nominal_atomic_percent": {"Si": 29.64, "La": 4.43, "O": 65.93}, "method": "One small cell of this glass, which a learned potential quenched from the melt. r²SCAN in the DFT code relaxed the atoms without spin, in a cell whose volume the potential had set, and HSE06 was run on the result. A gap lies between a cell's highest filled and lowest empty levels at Γ, so tail and defect states count. The formation energy is from the elements' crystals and O₂ and N₂ molecules, with no correction. The quench is many orders of magnitude faster than any real melt's, and the glass has no hydrogen or pores, so a deposited film may be denser or lighter. This composition may crystallise or unmix when it is really melted.", "check_against_measurements": "None of these values has been checked against measurements.", "atoms_in_the_cell": {"La": 4, "O": 54, "Si": 24}, "shows_crystalline_order": false, "formation_energy_ev_per_atom": -3.019, "r2scan_gap_ev": 4.965, "hse06_gap_ev": 6.341, "relaxation": {"converged": true, "steps": 7, "energy_change_ev": -0.113, "largest_force_left_ev_per_angstrom": 0.048}, "structure_from_the_learned_potential": {"cubic_cell_side_angstrom": 10.777, "positions_angstrom": {"La": [[7.583, 4.694, 1.674], [3.94, 3.53, 3.052], [9.484, 6.275, 9.661], [1.42, 4.123, 6.651]], "O": [[10.19, 4.29, 2.702], [7.911, 7.44, 6.55], [10.423, 4.353, 8.362], [7.373, 1.142, 4.317], [1.13, 5.461, 0.988], [8.019, 0.366, 6.819], [6.995, 9.369, 4.977], [1.38, 9.571, 6.998], [7.783, 8.905, 2.548], [1.603, 8.449, 4.648], [10.317, 1.913, 3.708], [4.979, 7.865, 9.647], [0.607, 6.593, 3.21], [3.812, 1.734, 4.322], [3.607, 4.639, 6.949], [6.896, 6.421, 0.267], [7.581, 6.888, 4.046], [1.187, 6.082, 5.816], [9.079, 3.948, 10.532], [5.602, 5.355, 2.751], [3.553, 9.156, 0.597], [0.315, 10.093, 9.382], [10.559, 0.921, 0.685], [6.662, 9.18, 0.244], [7.348, 7.722, 8.925], [5.328, 7.983, 3.348], [7.453, 5.321, 7.939], [9.457, 6.309, 1.292], [1.01, 9.46, 1.088], [10.231, 1.751, 6.311], [3.283, 6.447, 2.362], [3.555, 10.052, 5.202], [6.207, 2.662, 2.462], [1.52, 3.643, 4.297], [5.385, 6.726, 7.085], [7.886, 2.907, 6.871], [8.667, 5.103, 5.596], [7.51, 0.527, 1.653], [9.349, 1.888, 8.778], [6.066, 4.522, 5.867], [4.185, 6.012, 4.777], [2.948, 6.64, 10.522], [1.217, 0.311, 4.965], [9.184, 9.515, 0.412], [9.94, 7.516, 5.065], [2.402, 0.824, 0.394], [2.566, 8.704, 8.995], [0.774, 2.772, 10.057], [2.845, 10.508, 2.745], [5.365, 0.087, 3.108], [3.486, 4.251, 0.94], [0.134, 7.638, 8.576], [1.367, 2.649, 1.933], [9.449, 10.452, 4.797]], "Si": [[0.469, 3.13, 3.214], [8.596, 6.721, 5.296], [8.872, 1.694, 7.249], [0.706, 7.128, 4.726], [7.896, 10.685, 5.242], [1.051, 8.942, 8.458], [7.523, 4.408, 6.551], [7.79, 9.775, 1.21], [3.917, 0.203, 3.885], [1.97, 9.744, 5.507], [4.639, 6.516, 3.279], [6.869, 8.336, 3.725], [3.484, 8.096, 10.141], [10.511, 0.879, 4.928], [2.486, 10.17, 1.231], [6.596, 1.156, 2.871], [10.727, 5.729, 2.055], [6.894, 6.862, 7.631], [2.761, 5.662, 0.992], [10.061, 3.208, 9.475], [6.428, 7.756, 10.309], [4.745, 5.466, 6.22], [1.124, 1.838, 0.547], [10.631, 10.159, 0.161]]}}, "structure_relaxed_by_dft": {"cubic_cell_side_angstrom": 10.777, "positions_angstrom": {"La": [[7.584, 4.631, 1.642], [3.935, 3.534, 3.015], [9.497, 6.262, 9.648], [1.463, 4.192, 6.654]], "O": [[10.156, 4.273, 2.714], [8.01, 7.507, 6.618], [10.426, 4.344, 8.362], [7.354, 1.127, 4.303], [1.127, 5.374, 1.022], [7.975, 0.408, 6.818], [6.965, 9.382, 5.003], [1.37, 9.509, 6.982], [7.825, 8.894, 2.593], [1.584, 8.493, 4.586], [10.304, 1.889, 3.704], [4.949, 7.723, 9.736], [0.644, 6.54, 3.22], [3.797, 1.727, 4.256], [3.647, 4.723, 6.945], [6.967, 6.39, 0.257], [7.533, 6.91, 4.14], [1.202, 6.167, 5.841], [9.089, 3.923, 10.539], [5.657, 5.347, 2.712], [3.569, 9.157, 0.616], [0.293, 10.052, 9.366], [10.545, 0.903, 0.667], [6.636, 9.128, 0.309], [7.308, 7.771, 8.94], [5.35, 7.979, 3.299], [7.452, 5.384, 7.934], [9.462, 6.295, 1.298], [1.01, 9.437, 1.055], [10.202, 1.76, 6.309], [3.323, 6.417, 2.323], [3.544, 10.055, 5.202], [6.18, 2.621, 2.442], [1.493, 3.652, 4.304], [5.429, 6.811, 7.008], [7.902, 2.96, 6.895], [8.702, 5.154, 5.633], [7.499, 0.499, 1.654], [9.344, 1.882, 8.777], [6.092, 4.568, 5.857], [4.213, 6.013, 4.732], [2.793, 6.688, 10.527], [1.214, 0.334, 5.003], [9.178, 9.493, 0.415], [9.945, 7.545, 5.009], [2.374, 0.814, 0.403], [2.607, 8.768, 9.001], [0.774, 2.765, 10.051], [2.815, 10.49, 2.75], [5.355, 0.037, 3.111], [3.499, 4.25, 0.871], [0.215, 7.575, 8.605], [1.335, 2.637, 1.936], [9.431, 10.451, 4.833]], "Si": [[0.451, 3.122, 3.224], [8.619, 6.763, 5.329], [8.856, 1.714, 7.253], [0.713, 7.152, 4.703], [7.876, 10.696, 5.253], [1.081, 8.911, 8.465], [7.541, 4.453, 6.563], [7.797, 9.747, 1.233], [3.901, 0.193, 3.874], [1.965, 9.753, 5.502], [4.674, 6.504, 3.233], [6.864, 8.348, 3.745], [3.456, 8.099, 10.168], [10.498, 0.88, 4.944], [2.474, 10.16, 1.23], [6.566, 1.123, 2.861], [10.724, 5.702, 2.066], [6.911, 6.929, 7.626], [2.745, 5.637, 0.96], [10.061, 3.205, 9.47], [6.428, 7.718, 10.338], [4.778, 5.521, 6.189], [1.106, 1.831, 0.547], [10.627, 10.146, 0.146]]}}, "run_times": ["a learned potential's quench at 7 K/ps in LAMMPS, 4 melts to a run, 4 runs (399 to 402 atoms): 6,590 to 6,943 s each on 4 vCPUs (AMD EPYC).", "a learned potential's quench of 6 small cells in LAMMPS (82 atoms): 232 s on 4 vCPUs (AMD EPYC).", "r²SCAN relaxation, 6 runs (80 to 82 atoms): 36 to 86 s each on 16 vCPUs (Intel Xeon).", "r²SCAN single point, 6 runs (80 to 82 atoms): 8 to 12 s each on 16 vCPUs (Intel Xeon).", "HSE06 single point, 6 runs (80 to 82 atoms): 23 to 28 s each on 16 vCPUs (Intel Xeon)."]}